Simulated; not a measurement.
{"formula": "Ni3Al9Si", "space_group": "P6_3/mmc", "property": "orbital make-up of the electronic states", "method": {"name": "r²SCAN, with Löwdin's projections of the states", "program": "our DFT code", "known_error": "In our tests on 61 crystals, our DFT code and VASP agreed within 0.05 eV on a centre and 1 point on a share nine times in ten, but another choice of orbitals often changes a share by 10 to 60% of itself, and typically moves a centre by 0.1 eV, or by 0.3 for an early metal's d and 0.7 for a metal's p."}, "notes": ["Our DFT code projects the states on free atoms' orbitals, made orthogonal by Löwdin's method, and our own script averages over energy, so counts and shares are approximate.", "A shell's centre is the mean energy of the middle 80% of its filled states, over all its element's atoms, and its marks are the means around their 10% and 90% points. Its count includes its share of the bonds, so a formally empty shell has one too.", "Energies are from the Fermi level, and states are counted down to −12 eV, or −17 for Al 3p and Si 3p. A shell may have gaps between its marks, so its centre is a mean and needn't be a level. Weight in a distant band can pull a mark far out, and the centre too.", "Densities of states are of both spins, and are converged to about 5%, except beside narrow peaks and in dips. Those at the Fermi level are averaged over about 0.1 eV, so beside a steep edge they take in its tail.", "The rest of the states lies in shells that aren't named, such as most elements' outer s, or in no orbital, as between the atoms. Most metals' empty p shells aren't projected on, so their neighbours' counts and shares take in part of that weight."], "values": {"filled_shells": {"Ni 3d": {"electrons_per_atom": 8.9, "centre_eV": -3.02, "lower_mark_eV": -4.7, "upper_mark_eV": -1.5}, "Al 3p": {"electrons_per_atom": 2.2, "centre_eV": -4.89, "lower_mark_eV": -9.5, "upper_mark_eV": -1.2}, "Si 3p": {"electrons_per_atom": 3.0, "centre_eV": -5.27, "lower_mark_eV": -8.8, "upper_mark_eV": -1.4}}, "states_at_the_fermi_level_per_eV_per_atom": 0.36, "mean_states_per_eV_per_atom_in_ranges_from_the_fermi_level": {"−1.5 to 0 eV": 0.33, "−0.3 to 0 eV": 0.41, "0 to 0.3 eV": 0.37, "0 to 1.5 eV": 0.37}, "shares_at_the_fermi_level_percent": {"Al 3p": 36, "Ni 3d": 26, "Si 3p": 5, "the rest": 33}, "states_at_the_fermi_level_per_eV_per_atom_of_its_element": {"Ni 3d": 0.41, "Al 3p": 0.19, "Si 3p": 0.21}}, "structure": {"cell": {"a": 7.497, "c": 7.386}, "sites": [["Ni", "6h", 0.1207, 0.2414, 0.25], ["Al", "6h", 0.4587, 0.9174, 0.25], ["Al", "12k", 0.2038, 0.4076, 0.5633], ["Si", "2a", 0, 0, 0]], "relaxed_in": "r²SCAN", "starting_structure": "a guess, made by putting other elements into another crystal's structure, and relaxing or resizing it with learned potentials"}, "ground_state": {"method": "r²SCAN", "program": "our DFT code", "energy_above_hull_meV_per_atom": 75, "magnetic_order": "none"}, "notes_on_the_results": {"notes": ["Within 1.5 eV of the Fermi level the density of states, per eV and atom and averaged over about 0.1 eV, is highest (0.48) at −0.35 eV. Within 1.5 eV of the Fermi level it is lowest (0.25) at −1.25 eV."]}, "run_times": {"this_property": ["Our DFT code, r²SCAN single point with density of states (26 atoms, 180 k-points, 900-point k-mesh for the density of states): 19 s on 16 vCPUs (AMD EPYC)."]}}